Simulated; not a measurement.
{"series": "Nb at the Σ3 (112)[1-10] symmetric tilt boundary of fcc metals", "what_changes": "the host", "about": "These values are gathered from the members' own records, and the series may have further members that aren't given here. A pair of members is compared in the methods that have both. The methods disagree on it if two put it in opposite orders, each by more than any stated margin, and it's otherwise too close to tell if one is within that margin. Signs are counted likewise. A percentage is null where the mean size is within the margin. Agreement between methods doesn't show that they're right.", "quantities": [{"quantity": "segregation energy, in eV: the guest's lowest form at the boundary less its lowest in the bulk, so negative where it's bound", "methods_and_checks": ["r²SCAN relaxations, from a learned potential's search, with the other methods as single points on those structures, scaled to their own lattices. They're at 0 K, with one guest in a small periodic cell. In our tests on 14 cases in metals, twice the area moved the lowest segregation energy by 0.04 eV on average (6% of the mean size, and at most 0.20 eV), and the change in the work of separation by 0.05 eV on average (5% of the mean size, and at most 0.39 eV). Harder searches on other potentials found a form over 0.05 eV lower, in the bulk or at the boundary, in none of 40 random cases, and on the faces in 1 of 40. This sort missed its lab check, of segregation energies in metals. Differences between guests' enthalpies in one metal were off by 0.43 eV, or 139% of their measured size. The median of three of our higher-energy boundaries stood for a polycrystal. Ours is the lowest site's energy at 0 K, while a measurement is made hot, and averages over many sites."], "members": [{"member": "Cu", "r²SCAN": -0.37, "PBEsol": -0.33, "RPBE": -0.26}, {"member": "Rh", "r²SCAN": -0.11, "PBEsol": -0.12, "RPBE": -0.1}, {"member": "Ir", "r²SCAN": -0.1, "PBEsol": -0.1, "RPBE": -0.09}], "agreement": {"margin": 0.05, "all methods": {"on_each_member's_sign": {"agree": 3, "disagree": 0}, "on_each_pair's_order": {"agree": 2, "disagree": 0, "too_close_to_tell": 1}}, "PBEsol against r²SCAN": {"on_each_member's_sign": {"agree": 3, "disagree": 0}, "on_each_pair's_order": {"agree": 2, "disagree": 0, "too_close_to_tell": 1}, "mean_difference": 0.01, "mean_absolute_difference_as_percent_of_the_mean_size": 8.6, "mean_absolute_difference_in_changes_between_members_as_percent_of_their_mean_size": 18.5}, "RPBE against r²SCAN": {"on_each_member's_sign": {"agree": 3, "disagree": 0}, "on_each_pair's_order": {"agree": 2, "disagree": 0, "too_close_to_tell": 1}, "mean_difference": 0.0433, "mean_absolute_difference_as_percent_of_the_mean_size": 22.4, "mean_absolute_difference_in_changes_between_members_as_percent_of_their_mean_size": 37.0}}}, {"quantity": "change in the ideal work of separation, in eV for each guest, when the boundary is parted into two free faces, with the guest in its lowest form on or just under either face", "methods_and_checks": ["r²SCAN relaxations, from a learned potential's search, with the other methods as single points on those structures, scaled to their own lattices. They're at 0 K, with one guest in a small periodic cell. In our tests on 14 cases in metals, twice the area moved the lowest segregation energy by 0.04 eV on average (6% of the mean size, and at most 0.20 eV), and the change in the work of separation by 0.05 eV on average (5% of the mean size, and at most 0.39 eV). Harder searches on other potentials found a form over 0.05 eV lower, in the bulk or at the boundary, in none of 40 random cases, and on the faces in 1 of 40. This sort passed its lab check, of the sign of a guest's effect on cohesion in metals. Most of those measurements are loose, and the size of the change is unchecked."], "members": [{"member": "Cu", "r²SCAN": 0.24, "PBEsol": 0.2, "RPBE": 0.13}, {"member": "Rh", "r²SCAN": -0.15, "PBEsol": -0.15, "RPBE": -0.16}, {"member": "Ir", "r²SCAN": -0.13, "PBEsol": -0.12, "RPBE": -0.12}], "agreement": {"margin": 0.05, "all methods": {"on_each_member's_sign": {"agree": 3, "disagree": 0}, "on_each_pair's_order": {"agree": 2, "disagree": 0, "too_close_to_tell": 1}}, "PBEsol against r²SCAN": {"on_each_member's_sign": {"agree": 3, "disagree": 0}, "on_each_pair's_order": {"agree": 2, "disagree": 0, "too_close_to_tell": 1}, "mean_difference": -0.01, "mean_absolute_difference_as_percent_of_the_mean_size": 9.6, "mean_absolute_difference_in_changes_between_members_as_percent_of_their_mean_size": 12.8}, "RPBE against r²SCAN": {"on_each_member's_sign": {"agree": 3, "disagree": 0}, "on_each_pair's_order": {"agree": 2, "disagree": 0, "too_close_to_tell": 1}, "mean_difference": -0.0367, "mean_absolute_difference_as_percent_of_the_mean_size": 25.0, "mean_absolute_difference_in_changes_between_members_as_percent_of_their_mean_size": 30.8}}}]}